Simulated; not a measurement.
{"property": "energy of a planar fault", "host": "Ta", "host_structure": "bcc", "fault": "coherent twin boundary on (1 1 2)", "condition": "+3% of normal strain", "series": ["The coherent twin boundary on (1 1 2) in bcc Ta, by normal strain"], "definition": "The energy is the excess over the perfect crystal, for each unit of the fault's area. The crystal is mirrored across the boundary. As it relaxed, its two sides moved 0.5 Å sideways from the ideal structure's. The strain lies along the normal, with the plane's lattice held, and the crystal free to shear. Every functional's energy is at r²SCAN's constant normal stress, and counts the work done against that, which is most of the strain's effect, so their agreement on it says little.", "method": "r²SCAN, with plane waves and PAW, in a periodic cell of 26 atoms with no vacuum, and two boundaries in its 36 Å. Its structure was searched for in the unstrained neutral crystal. The learned potential PET-MAD relaxed 32 shaken starts, of which 24 covered the two sides' translations, and 4 in cells doubled in the plane. r²SCAN relaxed the ideal structure, the potential's lowest and a shake of the best, with the atoms and the cell's third vector free. No atom was added or removed. The best was then shaken and relaxed again with the normal strain, so a quite different form that this favours would be missed. The plane waves faded out smoothly about a cutoff of 330 eV, with Gaussian smearing of 0.2 eV, and energies are taken to zero width. It was relaxed on 14×9×1 k-points, and its energy is on 28×17×3. The DFT code's search for lower electronic states ran on each final structure, and included magnetic ones. PBEsol, RPBE and LDA repeated it as single points on r²SCAN's structures, at 300, 300 and 300 eV. The structures were scaled by 0.993 for PBEsol, 1.010 for RPBE and 0.984 for LDA, which brings the pure host to that functional's own volume. There is no spin–orbit coupling, and no vibration or temperature. Neighbours are listed out to 3.49 Å, or to 1.22 times the nearest one's distance if that is more.", "known_errors": "Boundaries of this sort haven't been checked against measurements. Cells half as long again moved 14 faults' energies by 1.2 mJ/m² (0.5%) on average, and at most by 9 (2.5%). A search with about three times the starts changed none of 19 boundaries drawn at random. A metal's expansion is an estimate, corrected by the finer mesh's stress and a guessed stiffness, and can differ by 0.05 Å from its relaxed structure's. The effect of strain or of carriers hasn't been checked against measurements.", "fault_energy_mJ_per_m2": {"r2SCAN": 220, "PBEsol": 238, "RPBE": 203, "LDA": 250}, "agreement": "The methods agree on the sign. They span 47, or 21% of their mean size.", "at_the_fault_r2SCAN": {"energy_for_each_cell_of_the_plane_meV": 183.8, "area_of_that_cell_ang2": 13.38, "on_the_coarser_mesh_mJ_per_m2": 216, "expansion_along_the_normal_ang": 0.05, "nearest_inequivalent_atoms": [{"element": "Ta", "height_ang": -4.89, "neighbours_ang": "2 Ta at 2.862, 4 Ta at 2.887, 1 Ta at 2.896, 1 Ta at 2.933, 4 Ta at 3.317, 1 Ta at 3.359, 1 Ta at 3.382", "bader_charge_e": 0.0}, {"element": "Ta", "height_ang": -3.49, "neighbours_ang": "2 Ta at 2.862, 2 Ta at 2.867, 2 Ta at 2.889, 1 Ta at 2.941, 1 Ta at 2.982, 2 Ta at 3.297, 2 Ta at 3.316, 1 Ta at 3.341, 1 Ta at 3.393", "bader_charge_e": 0.02}, {"element": "Ta", "height_ang": -2.14, "neighbours_ang": "2 Ta at 2.862, 2 Ta at 2.867, 2 Ta at 2.880, 1 Ta at 2.891, 1 Ta at 2.896, 2 Ta at 3.297, 1 Ta at 3.359, 2 Ta at 3.402", "bader_charge_e": -0.04}, {"element": "Ta", "height_ang": -0.69, "neighbours_ang": "2 Ta at 2.862, 2 Ta at 2.880, 1 Ta at 2.891, 1 Ta at 2.982, 4 Ta at 3.071, 1 Ta at 3.341, 2 Ta at 3.402", "bader_charge_e": 0.01}]}, "perfect_crystal_r2SCAN": {"space_group": "Im-3m (229)", "unstrained_cell_to_which_the_indices_refer": {"a_ang": 3.305, "b_ang": 3.305, "c_ang": 3.305, "alpha": 90.0, "beta": 90.0, "gamma": 90.0}, "bulk_modulus_at_fixed_shape_and_sites_GPa": 200, "stress_xx_yy_zz_GPa_tension_positive": [4.2, 4.4, 8.0], "atoms": [{"element": "Ta", "neighbours_ang": "2 Ta at 2.862, 4 Ta at 2.884, 2 Ta at 2.934, 4 Ta at 3.318, 2 Ta at 3.380", "bader_charge_e": 0.0}]}, "structure_r2SCAN": {"space_group": "Pnnm (58)", "cell_ang": [[2.862, 0.0, 0.0], [0.0, 4.674, 0.0], [0.0, 0.0, 36.227]], "atoms_ang": ["Ta 0.492 2.335 0.666", "Ta 2.398 -0.002 2.057", "Ta 1.434 2.335 3.443", "Ta 0.471 -0.002 4.837", "Ta 2.365 2.335 6.233", "Ta 1.396 -0.002 7.582", "Ta 0.537 2.335 9.030", "Ta 1.969 -0.002 10.415", "Ta -0.035 2.335 11.863", "Ta 0.933 -0.002 13.212", "Ta 1.902 2.335 14.608", "Ta 0.003 -0.002 16.002", "Ta 0.966 2.335 17.388", "Ta 1.923 -0.002 18.779", "Ta 0.017 2.335 20.170", "Ta 0.981 -0.002 21.557", "Ta 1.943 2.335 22.950", "Ta 0.050 -0.002 24.346", "Ta 1.018 2.335 25.695", "Ta 1.877 -0.002 27.143", "Ta 0.446 2.335 28.528", "Ta 2.450 -0.002 29.977", "Ta 1.481 2.335 31.325", "Ta 0.512 -0.002 32.721", "Ta 2.412 2.335 34.115", "Ta 1.448 -0.002 35.501"]}, "run_times": ["r²SCAN relaxation of the perfect crystal, in the DFT code (1 atoms): 18 s on 8 vCPUs (AMD EPYC).", "a search of a boundary's structures on the learned potential PET-MAD (26 atoms): 58 s on 16 vCPUs (AMD EPYC).", "r²SCAN relaxation of a fault, with single points of it and of the perfect crystal, in the DFT code, in which at least one calculation stopped for want of memory (26 atoms): 2,275 s on 16 vCPUs (AMD EPYC).", "r²SCAN relaxation of a fault under its strain or carriers, with single points of it and of the perfect crystal, in the DFT code (26 atoms): 2,518 s on 16 vCPUs (Intel Xeon).", "PBEsol search for the perfect crystal's volume, in the DFT code (1 atoms): 7 s on 8 vCPUs (AMD EPYC).", "PBEsol single points on r²SCAN's structures, in the DFT code (26 atoms): 306 s on 16 vCPUs (AMD EPYC).", "RPBE search for the perfect crystal's volume, in the DFT code (1 atoms): 6 s on 8 vCPUs (AMD EPYC).", "RPBE single points on r²SCAN's structures, in the DFT code (26 atoms): 1,038 s on 16 vCPUs (Intel Xeon).", "LDA search for the perfect crystal's volume, in the DFT code (1 atoms): 16 s on 8 vCPUs (Intel Xeon).", "LDA single points on r²SCAN's structures, in the DFT code (26 atoms): 974 s on 32 vCPUs (Intel Xeon)."]}